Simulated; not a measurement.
{"formula": "Ba2YSe3", "space_group": "C2/m", "property": "phonon spectrum", "method": {"name": "harmonic phonons by finite displacements in r²SCAN+rVV10", "program": "The DFT code for the forces and phonopy 4.13 for the interpolation, with our own scripts for the force constants and sums", "known_error": "In our tests on crystals that r²SCAN makes metals without moments, the entropy at 298 K was typically 2% from the measured one and at worst 13% too low (13 crystals), the highest optical frequency at Γ, without any longitudinal shift, typically 4% and at worst 14% (14), and the zone's boundary wasn't tested."}, "notes": ["The force constants are from frozen waves at 6 distinct wavevectors, on a superlattice that is at least 15 Å across.", "The electrons are smeared by 0.15 eV, which weakens any anomaly that comes from the Fermi surface.", "The sums over the modes are given whether or not the crystal survives to each temperature, and leave out anharmonicity, thermal expansion and the electrons' part.", "The k-points can move a metal's low modes far: in our tests a denser mesh raised one by half in one metal, and made a large imaginary one real in another.", "An instability that the Fermi surface causes between the calculated wavevectors could be missed, as could a weak one to a uniform strain.", "The Debye temperature is that of a Debye spectrum with the same mean frequency, and can lie far from the usual one, which rests on the sound waves.", "The dispersion's lines are in the reciprocal axes of the conventional cell, and run from Γ up to the wave that doubles the primitive cell. A point with * is interpolated, which is least sure for the lowest branches, and can make a real mode imaginary.", "Wavevectors q are in the reciprocal axes of the conventional cell. After ≡ comes the shortest equivalent one."], "values": {"has_imaginary_modes": false, "highest_frequency_cm-1": 175, "optical_frequencies_at_gamma_cm-1": [72, 74, 75, 78, 83, 86, 88, 93, 93, 102, 107, 112, 114, 119, 123, 124, 126, 126, 130, 140, 146, 146, 148, 150, 153, 154, 155, 155, 157, 162, 167, 169, 175], "frequencies_at_zone_boundary_cm-1": {"q = (1, 0, 0) ≡ (0, 1, 0)": [44, 46, 63, 63, 71, 72, 74, 80, 85, 85, 88, 92, 95, 97, 99, 101, 114, 125, 125, 128, 129, 132, 140, 144, 145, 145, 151, 151, 154, 155, 156, 158, 162, 162, 164, 174], "q = (1/2, 1/2, 0)": [48, 51, 65, 65, 68, 73, 76, 82, 84, 88, 90, 91, 94, 95, 98, 105, 106, 113, 126, 127, 130, 132, 139, 142, 145, 146, 147, 149, 155, 156, 156, 158, 162, 164, 166, 169], "q = (1, 0, 1/2) ≡ (0, 1, 1/2)": [55, 60, 60, 61, 67, 71, 73, 77, 79, 84, 86, 91, 93, 100, 102, 106, 108, 112, 124, 128, 130, 132, 140, 142, 143, 146, 149, 151, 151, 155, 156, 161, 162, 164, 166, 169], "q = (1/2, 1/2, 1/2)": [56, 60, 60, 61, 64, 65, 66, 67, 82, 88, 90, 93, 94, 99, 104, 108, 109, 125, 126, 128, 128, 132, 141, 142, 145, 147, 148, 151, 154, 155, 158, 158, 163, 163, 164, 173], "q = (0, 0, 1/2)": [59, 59, 59, 61, 72, 75, 78, 79, 79, 79, 83, 87, 91, 102, 110, 111, 115, 117, 125, 125, 129, 130, 139, 140, 146, 148, 149, 152, 152, 153, 156, 158, 163, 164, 167, 169]}, "dispersion_cm-1": {"(ζ, 0, 0)": {"ζ = 0": [0, 0, 0, 72, 74, 75, 78, 83, 86, 88, 93, 93, 102, 107, 112, 113, 119, 123, 124, 126, 126, 130, 140, 146, 146, 148, 150, 153, 154, 155, 155, 157, 162, 167, 169, 175], "ζ = 1/2*": [56, 59, 61, 62, 70, 74, 76, 77, 82, 82, 87, 89, 90, 102, 104, 106, 109, 111, 126, 127, 131, 131, 140, 141, 145, 146, 146, 151, 151, 156, 157, 159, 162, 164, 166, 169], "ζ = 1": [44, 46, 63, 63, 71, 72, 74, 80, 85, 85, 88, 92, 95, 97, 99, 101, 114, 125, 125, 128, 129, 132, 140, 144, 145, 145, 151, 151, 154, 155, 156, 158, 162, 162, 164, 174]}, "(0, ζ, 0)": {"ζ = 0": [0, 0, 0, 72, 74, 75, 78, 83, 86, 88, 93, 93, 102, 107, 112, 113, 119, 123, 124, 126, 126, 130, 140, 146, 146, 148, 150, 153, 154, 155, 155, 157, 162, 167, 169, 175], "ζ = 1/2*": [22, 39, 48, 62, 71, 75, 77, 79, 81, 88, 90, 95, 96, 99, 106, 117, 118, 123, 124, 126, 127, 131, 141, 143, 146, 147, 150, 151, 154, 155, 156, 159, 162, 165, 165, 174], "ζ = 1": [44, 46, 63, 63, 71, 72, 74, 80, 85, 85, 88, 92, 95, 97, 99, 101, 114, 125, 125, 128, 129, 132, 140, 144, 145, 145, 151, 151, 154, 155, 156, 158, 162, 162, 164, 174]}, "(0, 0, ζ)": {"ζ = 0": [0, 0, 0, 72, 74, 75, 78, 83, 86, 88, 93, 93, 102, 107, 112, 113, 119, 123, 124, 126, 126, 130, 140, 146, 146, 148, 150, 153, 154, 155, 155, 157, 162, 167, 169, 175], "ζ = 1/4*": [31, 31, 39, 73, 75, 75, 76, 81, 82, 85, 86, 92, 101, 109, 109, 113, 114, 119, 125, 125, 128, 129, 140, 143, 146, 148, 149, 152, 152, 154, 157, 158, 164, 165, 166, 173], "ζ = 1/2": [59, 59, 59, 61, 72, 75, 78, 79, 79, 79, 83, 87, 91, 102, 110, 111, 115, 117, 125, 125, 129, 130, 139, 140, 146, 148, 149, 152, 152, 153, 156, 158, 163, 164, 167, 169]}}, "density_of_states": {"bin_width_cm-1": 10, "percent_of_modes": [0, 0, 1, 1, 2, 3, 6, 8, 8, 8, 6, 4, 9, 4, 13, 14, 9, 2]}, "mean_frequency_cm-1": 116, "mean_frequency_by_element_cm-1": {"Ba": 93, "Y": 120, "Se": 130}, "debye_temperature_of_the_mean_frequency_K": 222, "widest_gap_cm-1": 0, "zero_point_energy_meV_per_atom": 21.5, "vibrational_free_energy_meV_per_atom": {"50 K": 21, "100 K": 15, "200 K": -11, "298 K": -49, "600 K": -209, "1000 K": -480}, "vibrational_entropy_J_per_K_mol_atoms": {"50 K": 5.8, "100 K": 16.8, "200 K": 32.0, "298 K": 41.5, "600 K": 58.7, "1000 K": 71.4}, "isochoric_heat_capacity_J_per_K_mol_atoms": {"50 K": 11.2, "100 K": 19.7, "200 K": 23.4, "298 K": 24.2, "600 K": 24.8, "1000 K": 24.9}, "isochoric_specific_heat_at_298_K_J_per_g_K": 0.242, "mean_on_site_force_constant_N_per_m": {"Ba": 79, "Y": 81, "Se": 83}, "rms_displacement_along_one_axis_at_298_K_Å": {"Ba": 0.1, "Y": 0.098, "Se": 0.097}, "rms_displacement_along_one_axis_at_0_K_Å": {"Ba": 0.039, "Y": 0.042, "Se": 0.043}, "rms_displacement_by_axis_at_298_K_Å": {"Ba": {"a": 0.101, "b": 0.1, "c": 0.1}, "Y": {"a": 0.099, "b": 0.098, "c": 0.097}, "Se": {"a": 0.098, "b": 0.098, "c": 0.096}}}, "structure": {"cell": {"a": 7.63, "b": 13.204, "c": 7.781, "beta": 109.17}, "sites": [["Ba", "2a", 0, 0, 0], ["Ba", "2d", 0, 0.5, 0.5], ["Ba", "4g", 0, 0.3402, 0], ["Y", "4h", 0, 0.1678, 0.5], ["Se", "4i", 0.2155, 0, 0.7176], ["Se", "8j", 0.2463, 0.1786, 0.2759]], "relaxed_in": "r²SCAN+rVV10", "starting_structure": "a guess, made by putting other elements into a known structure and scaling its cell"}, "ground_state": {"method": "r²SCAN+rVV10", "program": "dft", "energy_above_hull_meV_per_atom": 34, "magnetic_order": "none"}, "notes_on_the_results": {"notes": ["The zone's boundary is listed only where a wave doubles the cell. The softest mode there has 62% of its kinetic energy on Ba and 32% on Se.", "The spectrum has no gap wider than 6 cm⁻¹."]}, "run_times": {"this_property": ["r²SCAN+rVV10 single point, 99 runs: from 12 s (12 atoms, 192 k-points) to 2.5 min (24 atoms, 96 k-points) on 16 vCPUs, summing to 97 min.", "phonopy, phonon spectrum and thermal properties from given force constants (12 atoms): 2 s on 4 vCPUs (AMD EPYC).", "phonopy, phonon density of states from given force constants (12 atoms): 2 s on 4 vCPUs (AMD EPYC).", "phonopy, phonon dispersion from given force constants (12 atoms): 1 s on 4 vCPUs (AMD EPYC).", "Together these used 26 vCPU-hours."]}}